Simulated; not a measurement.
{"title": "Ordered monolayers of R–OH (R = octyl) on bare α-Al₂O₃(1-102)", "method": "Plane-wave PAW DFT in VASP 6.6.1, at 0 K with no vibrations. rev-vdW-DF2 relaxed the structures, and r²SCAN+rVV10, optB88-vdW and BEEF-vdW are single points on those. The three vdW-DFs use VASP's recommended PAW datasets at 500 eV, and r²SCAN+rVV10 harder ones at 600 eV. The single points have real-space projectors, a dipole correction and on a metal a finer mesh of k-points than the relaxations. Smearing is Gaussian, of 0.15 eV on a metal and otherwise 0.03, and energies are extrapolated to none. At each density, rigid molecules with extended chains were packed from random starts, the learned potential PET-MAD-S with D3 relaxed and varied the best of those, and DFT relaxed the lowest few. The free molecule is the lowest of up to four conformers, with its chain extended. A second search on the potential began from the lowest arrangements of the heads and their protons that it had found with ethyl tails.", "known_errors": "This kind of calculation missed our marks against measured monolayers, each of which was compared at its measured density, or else at the one with the lowest energy per molecule. For 33 layers the change of work function was off by 0.5 to 0.6 eV (69 to 87%, by the functional), mostly too negative, which is about as poor as guessing one value. Only 8 of those were measured from a clean face, and there rev-vdW-DF2 was off by 0.4 eV (56%). The tilts of 22 were off by 23° (109%), mostly too large. The thicknesses of 13 were off by 18%, and the densities of 18 by 19%, both mostly too small. The energies are unchecked. A second, harder search of 55 random layers found a packing over 0.1 eV lower for 3 of them, by up to 0.3 eV (16%). It moved their changes of work function, which depend strongly on the packing, by about 0.14 eV (12%) on average, and by up to 1.6 eV. Finer k-points moved 16 layers' energies by at most 0.02 eV (0.3% on average). The layer is a perfect crystal with at most three molecules in its cell, on a flat face. So small a cell can space the heads unevenly, which overstates a layer's crowding. A real layer has disordered chains, domains and pinholes, and may rebuild the face, as thiolates do on Cu, Ag and Au by binding adatoms. The search started from the stated form of the head, with acidic protons free to move, so another form may be lower. No barrier to forming the layer, or to its falling apart, was calculated. The energies leave out the entropy that a gas loses on binding, and any solvent, so they don't by themselves say which density forms. ", "face": {"name": "bare α-Al₂O₃(1-102)", "made": "The slab was cut from the bulk crystal, with 3 layers of five planes, of which the lowest is held. Its back is bare and relaxed. It keeps the lattice constants of r²SCAN+rVV10, and was relaxed again in each layer's own cell."}, "molecule": {"formula": "C₈H₁₈O", "smiles": "OCCCCCCCC", "R": "octyl"}, "equation": "R–OH → RO* + H*", "notation": "* marks what is on the face, and a negative energy is downhill from the clean face and the gas. The H* is on one of the face's anions. A tilt is from the face's normal, and the thickness runs from the clean face's highest atom to each molecule's highest, both other than H, and is averaged over the cell's molecules. The change of work function is that of the vacuum level over the face, against that under the slab. It leaves out band bending.", "layers": [{"molecules_per_nm²": 4.11, "area_per_molecule_Å²": 24.3, "molecules_in_the_cell": 1, "k_points": "4×3", "energy_of_the_equation_per_molecule_eV": {"rev-vdW-DF2": -2.42, "r²SCAN+rVV10": -2.56, "optB88-vdW": -2.76, "BEEF-vdW": -1.92}, "energy_per_area_in_rev-vdW-DF2_eV_per_nm²": -10.0, "change_of_work_function_eV": {"rev-vdW-DF2": -0.51, "r²SCAN+rVV10": -0.46, "optB88-vdW": -0.51, "BEEF-vdW": -0.41}, "tilt_of_each_tail_degrees": [46], "thickness_Å": 8.5, "gauche_bonds_within_the_cell's_tails": 0, "each_molecule's_bonds_to_the_face_Å": ["O–Al 1.83"], "packings_relaxed_with_the_potential": 204, "DFT's_other_packings_above_it_eV_per_molecule": [0.07, 0.1]}, {"molecules_per_nm²": 2.74, "area_per_molecule_Å²": 36.5, "molecules_in_the_cell": 2, "k_points": "2×3", "energy_of_the_equation_per_molecule_eV": {"rev-vdW-DF2": -2.34, "r²SCAN+rVV10": -2.45, "optB88-vdW": -2.67, "BEEF-vdW": -1.92}, "energy_per_area_in_rev-vdW-DF2_eV_per_nm²": -6.4, "change_of_work_function_eV": {"rev-vdW-DF2": -0.54, "r²SCAN+rVV10": -0.49, "optB88-vdW": -0.53, "BEEF-vdW": -0.46}, "tilt_of_each_tail_degrees": [67, 59], "thickness_Å": 6.1, "gauche_bonds_within_the_cell's_tails": 0, "each_molecule's_bonds_to_the_face_Å": ["O–Al 1.82", "O–Al 1.81"], "packings_relaxed_with_the_potential": 415, "DFT's_other_packings_above_it_eV_per_molecule": [0.05, 0.11]}], "between_the_densities": {"molecules_per_nm²_with_the_lowest_energy_per_molecule": {"rev-vdW-DF2": 4.11, "r²SCAN+rVV10": 4.11, "optB88-vdW": 4.11, "BEEF-vdW": 4.11}, "one_density_is_within_0.05_eV_of_the_lowest_in_every_method": true, "energy_of_each_added_molecule_eV": {"from 2.74 to 4.11 per nm²": {"rev-vdW-DF2": -2.6, "r²SCAN+rVV10": -2.8, "optB88-vdW": -3.0, "BEEF-vdW": -1.9}}, "note": "An added molecule's energy is a small difference between two layers, which magnifies their errors several times."}, "structure_of_one_layer": {"molecules_per_nm²": 4.11, "cell_Å": [[4.185, -2.254, 0.0], [2.429, 4.509, 0.0], [0.0, 0.0, 42.0]], "atoms_Å": ["O 1.94 0.21 1.00 held", "O 2.41 2.87 1.00 held", "Al 1.07 1.70 1.41 held", "Al 4.14 2.96 1.41 held", "O 4.37 1.15 1.92 held", "O 3.61 -1.35 1.92 held", "Al 2.88 0.31 2.69 held", "Al 6.16 1.46 2.69 held", "O 1.77 1.75 3.13 held", "O 3.79 3.58 3.13 held", "O 5.49 1.72 4.43", "O 3.47 -0.10 4.43", "Al 4.41 3.18 4.82", "Al 5.29 -0.20 4.82", "O 1.23 0.34 5.54", "O 2.91 2.35 5.54", "Al 2.17 4.02 6.26", "Al 3.03 0.64 6.25", "O 2.84 -1.28 6.61", "O 4.85 0.54 6.63", "O 2.33 0.89 7.96", "O 2.76 3.62 7.96", "Al 5.46 0.14 8.38", "Al 2.13 -1.03 8.30", "O 4.68 1.80 9.07", "O 3.93 -0.70 9.15", "Al 3.13 1.00 9.67", "Al 2.27 4.29 9.95", "O 2.18 2.44 10.09", "O 1.72 -0.21 10.21", "O 3.18 -1.95 11.49", "C 2.41 -2.90 12.20", "C 1.58 -2.28 13.31", "C 0.56 -3.26 13.87", "C -0.19 -2.73 15.09", "C -1.26 -3.70 15.60", "C -2.01 -3.20 16.83", "C -3.07 -4.19 17.33", "C -3.81 -3.70 18.58", "H 1.69 -3.45 11.51", "H 3.04 -3.73 12.58", "H 1.08 -1.37 12.92", "H 2.27 -1.93 14.11", "H 1.06 -4.21 14.13", "H -0.17 -3.52 13.07", "H 0.53 -2.52 15.91", "H -0.66 -1.76 14.85", "H -1.98 -3.90 14.78", "H -0.79 -4.67 15.83", "H -1.29 -2.99 17.65", "H -2.50 -2.23 16.60", "H -3.79 -4.39 16.52", "H -2.58 -5.16 17.55", "H -3.11 -3.54 19.42", "H -4.32 -2.73 18.39", "H -4.58 -4.42 18.90", "H 2.14 -0.90 10.86"]}, "run_times": ["rev-vdW-DF2 relaxation of a molecule in VASP, with the learned potential PET-MAD-S choosing the steps, 2 runs (27 atoms): 233 to 370 s each on 32 vCPUs (AMD EPYC).", "single points of a molecule in VASP, in rev-vdW-DF2, optB88-vdW, BEEF-vdW (27 atoms): 374 s on 32 vCPUs (AMD EPYC).", "single points of a molecule in VASP, in r²SCAN+rVV10 (27 atoms): 314 s on 32 vCPUs (Intel Xeon).", "search over packings with the learned potential PET-MAD-S and D3, 6 runs (39 to 57 atoms): 145 to 385 s each on 16 vCPUs (AMD EPYC).", "rev-vdW-DF2 relaxation in VASP, with the learned potential PET-MAD-S choosing the steps, 8 runs (57 to 144 atoms): 255 to 1,333 s each on 32 vCPUs (AMD EPYC, Intel Xeon).", "rev-vdW-DF2 relaxation in VASP, with the learned potential PET-MAD-S choosing the steps, 2 runs (30 atoms): 377 to 412 s each on 16 vCPUs (AMD EPYC, Intel Xeon).", "single points in VASP, in rev-vdW-DF2, optB88-vdW, BEEF-vdW, 3 runs (57 to 144 atoms): 804 to 1,331 s each on 32 vCPUs (AMD EPYC).", "single points in VASP, in r²SCAN+rVV10, 4 runs (30 to 144 atoms): 264 to 1,250 s each on 32 vCPUs (AMD EPYC, Intel Xeon).", "single points in VASP, in rev-vdW-DF2, with spin, 2 runs (57 to 144 atoms): 222 to 768 s each on 32 vCPUs (AMD EPYC).", "single points in VASP, in rev-vdW-DF2, optB88-vdW, BEEF-vdW (30 atoms): 699 s on 16 vCPUs (Intel Xeon).", "search over packings with the learned potential PET-MAD-S and D3, 6 runs (108 to 144 atoms): 686 to 1,163 s each on 32 vCPUs (AMD EPYC, Intel Xeon)."]}